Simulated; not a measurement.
{"formula": "Sr4GeSi3", "space_group": "Pmm2", "property": "plasma frequency and Fermi velocity", "method": {"name": "r²SCAN", "program": "The DFT code and BoltzTraP2 26.3.1", "known_error": "In our tests on 28 metals, its plasma frequencies missed the measured ones by 13% in the median and were mostly too high, most of all in the magnets Fe and FeSn, at 1.7 and 2.6 times the measured."}, "notes": ["BoltzTraP2 interpolated the bands from 1080 irreducible k-points. The sums over the Fermi surface are at 300 K, without spin–orbit coupling. The plasma frequency is Drude's, unscreened. All electrons are taken to have one mean free path λ, which isn't calculated. Correlations that make electrons heavier are left out."], "structure": {"cell": {"a": 4.09, "b": 4.827, "c": 11.322}, "sites": [["Sr", "1a", 0, 0, 0], ["Sr", "1b", 0, 0.5, 0.4979], ["Sr", "1c", 0.5, 0, 0.2746], ["Sr", "1d", 0.5, 0.5, 0.7749], ["Ge", "1a", 0, 0, 0.7042], ["Si", "1b", 0, 0.5, 0.1999], ["Si", "1c", 0.5, 0, 0.5701], ["Si", "1d", 0.5, 0.5, 0.0731]], "relaxed_in": "r²SCAN", "starting_structure": "a guess, made by putting other elements into another crystal's structure, and relaxing or resizing it with learned potentials"}, "values": {"plasma_frequency_eV": 2.22, "rms_fermi_velocity_1e5_m_per_s": 4.44, "resistivity_times_mean_free_path_1e-16_ohm_m2": 46.8, "lowest_plasma_frequency_eV": 1.38, "highest_plasma_frequency_eV": 2.94, "resistivity_times_mean_free_path_along_best_axis_1e-16_ohm_m2": 29.0, "resistivity_times_mean_free_path_along_worst_axis_1e-16_ohm_m2": 97.7}, "ground_state": {"method": "r²SCAN", "program": "dft", "energy_above_hull_meV_per_atom": 4, "magnetic_order": "none"}, "notes_on_the_results": {"notes": ["The plasma frequency is 2.94 eV along a, 2.08 along b and 1.38 along c, with a root mean square of 2.22. On their own k-mesh, these sums have 0.27 states per eV and atom at the Fermi level.", "The resistivity times λ is 29.0 × 10⁻¹⁶ Ω m² along a, 51.8 along b and 97.7 along c, with a harmonic mean of 46.8."]}, "run_times": {"this_property": ["r²SCAN single point with band energies (8 atoms, 210 k-points, bands at 72 k-points): 30 s on 4 vCPUs (AMD EPYC).", "r²SCAN single point with band energies, 6 runs (8 atoms, 210 k-points): from 17 s (bands at 177 k-points) to 37 s (bands at 1,080 k-points) on 16 vCPUs (AMD EPYC), summing to 2.2 min.", "BoltzTraP2, band interpolation and Boltzmann transport, 4 runs (8 atoms): from 2 s (4 bands, 72 irreducible k-points) to 7 s (5 bands, 1,080 irreducible k-points) on 4 vCPUs (Intel Xeon), summing to 15 s.", "Together these used 39 vCPU-minutes."]}}